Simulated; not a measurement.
{"film": "amorphous InGaZnO₄ of low density (5.24 g/cm³)", "defect": "one added F", "series": "Added F atoms in amorphous InGaZnO₄ of low density (5.24 g/cm³), from site to site", "method": "Plane-wave PAW DFT in our DFT code, at the one k-point (¼, ¼, ¼) and at the film's own fixed lattice. r²SCAN found the structures, with the middle of a smooth cutoff at 330 eV in the searches and then at 540 eV. HSE06, DD-PBE0 and HISS are single points at those structures, at 510 eV. DD-PBE0 has 1/ε∞ = 0.307 of exact exchange, by the film's calculated ε∞, and HISS is a double range-separated hybrid. An even number of electrons was relaxed without spin, and then tested for a lower magnetic state in r²SCAN, but not in the hybrids. \"HSE06, relaxed\" is no single point, but has each structure converged again in HSE06. At each charge DFT relaxed starting structures about the site. Where a first round of those gave a form of the wanted sort, with an even number of electrons, a learned potential proposed more. The lowest form of that sort was taken, which needn't be the lowest in the cell. Where hops were searched, it then settled, step by step, into any lower minimum that it reaches with its charge kept, either over less than 0.2 eV or, if that minimum is no hop away, by a way no higher than its lowest hop. The film wasn't annealed about it. Only the ion F⁻ was searched, between the film's atoms or in the place of an O that it pushes out. The first starts lay within about 3.5 Å of the chosen O, and were followed wherever they relaxed to. A hop moves the defect by over 1.5 Å, or changes which anions are bonded to each other. It keeps its charge all the way, and in r²SCAN has a barrier back of at least 0.15 eV. Ways on which the charge leaves for a band weren't aimed at, and don't count. A move of under 2.5 Å counts only if the ion both loses a metal and gains one. Changing places with an O was hardly searched. A hop may only cross the void that it's in, and leaving that can take several times as much, so the lowest doesn't show how mobile it is. A hop's barrier is r²SCAN's highest saddle over the start, with no zero-point energy or correction for images. Where it has several, those within 0.1 eV of that one were tested too, and some lower ones, as where its prefactor is large. Its rate adds the waiting time over any of them that lengthens the wait by a quarter or more in some method. An untested one may still be the slowest. A rate is along that one way, and counts no time in any minimum but the start. A hop's end may fall further. A single hop may be undone, so these aren't the activation energies of diffusion. Climbing-image nudged elastic bands (NEBs) ran towards the likeliest neighbouring minima. A saddle was sought at each hump, and any that converged was relaxed down both sides, until saddles, or NEBs with no hump, joined the two ends, or a few rounds had run. The lowest hops found are given, with each sort of end in turn. Rates are from harmonic transition-state theory with quantum modes and no thermal expansion, times Skodje and Truhlar's tunnelling factor for a parabolic barrier. A prefactor is one saddle's rate divided by exp(−barrier/kT), so it includes the zero-point energy, which the barrier leaves out. Every method's rate has r²SCAN's prefactor, in which any other mode within 15 cm⁻¹ of zero counts as 15. The modes are the whole cell's, at the lower cutoff. Structures and charges are r²SCAN's. A way that was still unjoined after a few rounds of NEBs was dropped, unless those put it under every joined hop, in which case more were run. In, Ga and Zn count as bonded to O, F or N within 2.65, 2.35 and 2.5 Å, and to Cl within 0.35 more. Two anions are bonded within 2.1 Å, or 2.3 with Cl. A metal's count of O leaves out an added O₂. Its bond to O is broken or made if it passes that length by 0.15 Å on both sides.", "film's_making": "The film is modelled by 8 cubic, periodic and stoichiometric cells of 168 atoms, with no surface and no hydrogen of their own. A learned potential cooled each from a melt, at 10 K/ps from 1,900 to 700 K, in a swollen box that it then released, which left it less dense, with wider voids. r²SCAN relaxed the cells to zero pressure, though a cube keeps a shear stress of about 1 GPa, and aged them: it put a vacancy (neutral, and +2) or a proton at each O, or a hydride beside each metal atom, relaxed, undid that and relaxed again, and kept any form that was over 0.04 eV lower with no O–O or metal–metal bond. A wider search can still find lower ones. A sputtered or ALD film isn't made so, and its structure may differ.", "known_errors": "At 14 sites of seven such defects in two compositions, r²SCAN's search was repeated with about twice the starts and paths. Two, of F and Cl in an O's place, found lower starts and hadn't ended. Of the others' 14 lowest barriers, eight stayed within 0.05 eV, and six fell, by 3 to 23%, so a lower hop is often missed. Converged again in cells four times as large, in r²SCAN at the lower cutoff, 13 barriers moved by 0.06 eV (root mean square; 4% of their mean), and one of them by about 20%. Another, which moves 26 atoms, didn't converge there. At the same structures, 94 r²SCAN barriers, none of them O₂'s, differed in VASP by 0.05 eV (root mean square; 4% of their mean), and the oxide ion's by 9%. Against the RPA at the same structures, 131 barriers of F, Cl, N₂ and the oxide ion differed by 8% in r²SCAN, 4% in HSE06, 5% in DD-PBE0 and 14% in HISS (root mean squares, over their mean of 1.3 eV). These defects' prefactors weren't tested, and nor was the harmonic approximation.", "lab_check": "We know of no measured barrier or rate that is surely this defect's, so these values are unchecked.", "cell": {"atoms": "In24 Ga24 Zn24 O96", "side_Å": 13.19, "film's_density_g/cm³": 5.24}, "site": "cell 5, site 109, an O that was chosen at random, apart from its cell's others", "charges": [{"charge": "−1", "start": {"it_is": "a fluoride ion", "its_anions": [{"atom": "F", "its_metals_(and_how_many_O_each_has)": "Zn at 1.96 Å (3 O), In at 2.17 Å (5 O)", "Bader_charge_e": -0.79}]}, "search": "21 relaxations at neighbouring places, 28 NEBs and 32 saddles, some of which may be the same", "hops": [{"hop": "F moves to another place", "its_move_Å": 3.43, "its_metals": {"kept": "none", "lost": "InZn", "gained": "GaZn"}, "saddles_on_the_way": 2, "film's_change": {"furthest_move": "F by 3.43 Å", "move_over_0.5_Å": "1 F, 2 O and 2 Zn", "bonds_broken": "1 Ga–O and 1 Zn–O", "bonds_made": "1 In–O and 1 Zn–O"}, "saddle": {"its_unstable_mode_moves_most": "F", "its_anions": [{"atom": "F", "its_metals_(and_how_many_O_each_has)": "Ga at 2.00 Å (4 O), Zn at 2.32 Å (3 O), Ga at 2.35 Å (4 O)", "Bader_charge_e": -0.81}], "atoms_within_3.5_Å_of_the_moving_F_xyz": "F 0.00 0.00 0.00; Ga 0.30 -1.90 0.55; Zn -1.98 0.84 -0.85; Ga 0.80 1.16 -1.87; O 0.53 -0.94 2.24; O -0.83 0.42 -2.30; O 1.26 2.33 -0.53; O -0.66 -2.42 -1.08; O 2.04 -1.83 -0.27; Zn 1.13 2.17 1.35; O -1.91 2.24 0.48; Ga -0.84 -1.38 -2.59; Ga -1.73 1.89 2.25", "imaginary_wavenumber_cm⁻¹": 80}, "end": {"it_is": "a fluoride ion", "its_anions": [{"atom": "F", "its_metals_(and_how_many_O_each_has)": "Ga at 1.85 Å (3 O), Zn at 2.11 Å (3 O)", "Bader_charge_e": -0.79}]}, "end_over_the_start_eV": {"r²SCAN": 0.98, "HSE06": 0.95, "DD-PBE0": 0.95, "HISS": 0.96, "HSE06, relaxed": 0.95}, "barrier_eV": {"r²SCAN": 1.45, "HSE06": 1.46, "DD-PBE0": 1.5, "HISS": 1.62, "HSE06, relaxed": 1.46}, "barrier's_range_across_methods": {"eV": 0.17, "percent_of_their_mean": 12}, "zero-point_change_eV": -0.01, "rates": {"100 °C": {"prefactor_THz": 5.1, "log10_of_the_rate_per_second": {"r²SCAN": -6.8, "HSE06": -7.0, "DD-PBE0": -7.5, "HISS": -9.2, "HSE06, relaxed": -7.0}, "range_in_decades": 2.3}, "250 °C": {"prefactor_THz": 4.9, "log10_of_the_rate_per_second": {"r²SCAN": -1.2, "HSE06": -1.4, "DD-PBE0": -1.7, "HISS": -2.9, "HSE06, relaxed": -1.4}, "range_in_decades": 1.7}, "400 °C": {"prefactor_THz": 4.8, "log10_of_the_rate_per_second": {"r²SCAN": 1.9, "HSE06": 1.8, "DD-PBE0": 1.5, "HISS": 0.6, "HSE06, relaxed": 1.8}, "range_in_decades": 1.3}}}, {"hop": "F moves to another place", "its_move_Å": 3.28, "its_metals": {"kept": "In", "lost": "Zn", "gained": "InZn"}, "saddles_on_the_way": 3, "film's_change": {"furthest_move": "F by 3.28 Å", "move_over_0.5_Å": "1 F, 5 O and 3 Zn", "bonds_broken": "1 In–O, 1 Ga–O and 2 Zn–O", "bonds_made": "1 In–O, 1 Ga–O and 2 Zn–O"}, "saddle": {"its_unstable_mode_moves_most": "O", "its_anions": [{"atom": "F", "its_metals_(and_how_many_O_each_has)": "Zn at 2.18 Å (4 O), Zn at 2.22 Å (3 O), In at 2.23 Å (4 O)", "Bader_charge_e": -0.8}], "moving_O's_metals": "Zn at 1.91 Å (3 O), Zn at 1.96 Å (4 O), In at 2.02 Å (4 O), In at 2.65 Å (7 O)", "atoms_within_3.5_Å_of_the_moving_O_xyz": "O 0.00 0.00 0.00; Zn -1.83 0.08 -0.54; Zn -0.24 -1.78 0.79; In 0.74 1.71 0.77; O 0.28 -1.22 -2.30; O 2.56 0.62 0.21; In 1.98 -0.08 -1.75; F -2.11 -0.86 1.45; O -1.94 1.98 -0.24; O 1.48 -2.17 1.50; O -0.81 -3.16 -0.51; Zn 2.86 -0.74 1.58", "imaginary_wavenumber_cm⁻¹": 58}, "end": {"it_is": "a fluoride ion", "its_anions": [{"atom": "F", "its_metals_(and_how_many_O_each_has)": "Zn at 2.07 Å (3 O), In at 2.16 Å (4 O), In at 2.28 Å (5 O)", "Bader_charge_e": -0.8}]}, "end_over_the_start_eV": {"r²SCAN": 1.34, "HSE06": 1.43, "DD-PBE0": 1.47, "HISS": 1.61, "HSE06, relaxed": 1.43}, "barrier_eV": {"r²SCAN": 1.52, "HSE06": 1.53, "DD-PBE0": 1.56, "HISS": 1.69, "HSE06, relaxed": 1.53}, "barrier's_range_across_methods": {"eV": 0.18, "percent_of_their_mean": 11}, "zero-point_change_eV": -0.01, "rates": {"100 °C": {"prefactor_THz": 5.6, "log10_of_the_rate_per_second": {"r²SCAN": -7.8, "HSE06": -7.9, "DD-PBE0": -8.3, "HISS": -10.1, "HSE06, relaxed": -7.9}, "range_in_decades": 2.4}, "250 °C": {"prefactor_THz": 5.2, "log10_of_the_rate_per_second": {"r²SCAN": -1.9, "HSE06": -2.0, "DD-PBE0": -2.3, "HISS": -3.6, "HSE06, relaxed": -2.0}, "range_in_decades": 1.7}, "400 °C": {"prefactor_THz": 5.1, "log10_of_the_rate_per_second": {"r²SCAN": 1.3, "HSE06": 1.3, "DD-PBE0": 1.0, "HISS": 0.0, "HSE06, relaxed": 1.3}, "range_in_decades": 1.3}}}], "barriers_of_the_other_hops_that_were_found,_in_r²SCAN_at_the_lower_cutoff_eV": [1.65, 1.73, 1.95, 2.06, 2.1, 2.21]}], "note_on_the_runs": "A run of rough relaxations has up to four, with the time of all and the steps of the longest.", "run_times": ["rough r²SCAN relaxations of a search, in our DFT code, 6 runs (169 atoms): 218 to 1,196 s each on 4 vCPUs (AMD EPYC, Intel Xeon).", "rough r²SCAN bands, with their saddles and descents, in our DFT code, 28 runs (169 atoms): 239 to 6,714 s each on 4 vCPUs (AMD EPYC, Intel Xeon).", "r²SCAN saddle search and single point, in our DFT code, 2 runs (169 atoms): 311 to 824 s each on 8 vCPUs (AMD EPYC, Intel Xeon).", "single points in HSE06, DD-PBE0, HISS, with the search for lower states, in our DFT code, 3 runs (169 atoms): 41 to 45 s each on one H100.", "HSE06 saddle search and single point, in our DFT code, 2 runs (169 atoms): 31 to 33 s each on one H100.", "r²SCAN relaxation and single point, in our DFT code, 2 runs (169 atoms): 227 to 558 s each on 8 vCPUs (AMD EPYC, Intel Xeon).", "HSE06 relaxation and single point, in our DFT code, 2 runs (169 atoms): 23 to 24 s each on one H100.", "the whole cell's rough r²SCAN force constants, by finite differences, in our DFT code, 3 runs (169 atoms): 235 to 259 s each on one H100.", "single points in HSE06, DD-PBE0, HISS, with the search for lower states, in our DFT code (169 atoms): 739 s on 16 vCPUs (AMD EPYC)."]}